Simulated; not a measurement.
{"formula": "Ba2Cu3Si5", "space_group": "Ibam", "property": "orbital make-up of the electronic states", "method": {"name": "r²SCAN, with Löwdin's projections of the states", "program": "our DFT code", "known_error": "In our tests on 61 crystals, our DFT code and VASP agreed within 0.05 eV on a centre and 1 point on a share nine times in ten, but another choice of orbitals often changes a share by 10 to 60% of itself, and typically moves a centre by 0.1 eV, or by 0.3 for an early metal's d and 0.7 for a metal's p."}, "notes": ["Our DFT code projects the states on free atoms' orbitals, made orthogonal by Löwdin's method, and our own script averages over energy, so counts and shares are approximate.", "A shell's centre is the mean energy of the middle 80% of its filled states, over all its element's atoms, and its marks are the means around their 10% and 90% points. Its count includes its share of the bonds, so a formally empty shell has one too.", "Energies are from the Fermi level, and states are counted down to −12 eV, or −17 for Ba 5p and Si 3p. A shell may have gaps between its marks, so its centre is a mean and needn't be a level. Weight in a distant band can pull a mark far out, and the centre too.", "Densities of states are of both spins, and are converged to about 5%, except beside narrow peaks and in dips. Those at the Fermi level are averaged over about 0.1 eV, so beside a steep edge they take in its tail.", "The rest of the states lies in shells that aren't named, such as most elements' outer s, or in no orbital, as between the atoms. Most metals' empty p shells aren't projected on, so their neighbours' counts and shares take in part of that weight.", "The empty d shell of Ba is projected on for the shares, and not for the counts.", "The d shell of Ba is wide enough to take in part of the neighbours' states, so its weight at the Fermi level can be too high.", "These states are calculated without spin–orbit coupling, which would split Ba 5p."], "structure": {"cell": {"a": 10.423, "b": 12.151, "c": 6.007}, "sites": [["Ba", "8j", 0.2467, 0.3761, 0], ["Cu", "4a", 0, 0, 0.25], ["Cu", "8j", 0.1142, 0.6288, 0], ["Si", "4b", 0.5, 0, 0.25], ["Si", "8g", 0, 0.2443, 0.25], ["Si", "8j", 0.1257, 0.1238, 0]], "relaxed_in": "r²SCAN", "starting_structure": "a guess, made by putting other elements into a known structure and scaling its cell"}, "values": {"filled_shells": {"Ba 5p": {"electrons_per_atom": 5.9, "centre_eV": -13.2, "lower_mark_eV": -13.6, "upper_mark_eV": -10.8}, "Cu 3d": {"electrons_per_atom": 9.7, "centre_eV": -3.46, "lower_mark_eV": -4.3, "upper_mark_eV": -2.4}, "Si 3p": {"electrons_per_atom": 3.2, "centre_eV": -3.28, "lower_mark_eV": -8.4, "upper_mark_eV": -0.7}}, "states_at_the_fermi_level_per_eV_per_atom": 0.2, "mean_states_per_eV_per_atom_in_ranges_from_the_fermi_level": {"−1.5 to 0 eV": 0.4, "−0.3 to 0 eV": 0.28, "0 to 0.3 eV": 0.23, "0 to 1.5 eV": 0.26}, "shares_at_the_fermi_level_percent": {"Si 3p": 52, "Ba 5d": 21, "Cu 3d": 10, "the rest": 17}, "states_at_the_fermi_level_per_eV_per_atom_of_its_element": {"Ba 5d": 0.21, "Cu 3d": 0.066, "Si 3p": 0.21}}, "ground_state": {"method": "r²SCAN", "program": "our DFT code", "energy_above_hull_meV_per_atom": 81, "magnetic_order": "none"}, "notes_on_the_results": {"notes": ["Within 1.5 eV of the Fermi level the density of states, per eV and atom and averaged over about 0.1 eV, is highest (0.51) at the lower end of that range. Within 1.5 eV of the Fermi level it is lowest (0.20) at the Fermi level.", "The remaining notes are on the crystal's structure and ground state.", "The crystal's relaxation began in space group C2/c with 20 atoms in the primitive cell, and ended within 0.03 Å of the higher symmetry of space group Ibam."]}, "run_times": {"this_property": ["Our DFT code, r²SCAN single point with density of states, 2 runs (20 atoms, 175 k-points, 1,053-point k-mesh for the density of states): 82 s to 3.5 min each on 16 vCPUs.", "Of these, the runs added for the analysis of the shells (methods run: r²SCAN) used 22 vCPU-minutes.", "Of these, the runs added for the analysis of the Fermi level (methods run: r²SCAN) used 56 vCPU-minutes.", "A calculation may also rest on runs that weren't added for it."]}}